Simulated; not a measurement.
{"series": "Wet etching by H₂O₂ with HCl, as an oxidant, with 3 further water molecules: Si(SiH₃)–H, with H or F on the centre", "what_changes": "the number of F groups on the centre", "about": "These values are gathered from the members' own records, and the series may have further members that aren't given here. A pair of members is compared in the methods that have both. The methods disagree on it if two put it in opposite orders, each by more than any stated margin, and it's otherwise too close to tell if one is within that margin. Signs are counted likewise. A percentage is null where the mean size is within the margin. Agreement between methods doesn't show that they're right.", "quantities": [{"quantity": "the free-energy barrier at 25 °C, in kJ/mol, as the largest rise from the separate reactants, their complex or an intermediate", "methods_and_checks": ["Each cluster is a free molecule, whose name gives the bond that breaks after a dash, or as atoms 1 and 2 of its SMILES, and one step's rate isn't a film's etch rate. The functionals' values are def2-TZVPD single points by PySCF 2.15.1, in SMD water unless another continuum is named, on B3LYP-D4's structures, which a learned potential proposed, and with B3LYP-D4's vibrations. Any CCSD(T) is Psi4 1.11's DLPNO, with MP2's correction to the basis limit and ωB97M-V's solvation. The separate reactants are the cluster alone, and the etchant with its waters, each at 1 mol/L but for water, which is pure. Every method's barrier is along the path whose top is the lowest found by ωB97M-V, though it may start from a minimum beside that path, and every method's highest free energy is on that same path, which needn't be the lowest by the other methods. These calculations missed their check against measurements. ωB97M-V's barriers are 13 kJ/mol (17%) off on average for molecules in water, and order 49 of 53 clearly different pairs rightly, but its differences are about as far off as the measured ones are large. Against films' etch rates it's 27 kJ/mol (30%) off for Si, Ge and their compounds, and 44 (54%) too low for metals' oxides. It orders only 24 of 35 clear pairs of films rightly, and wrongly makes nitride faster than silica in dilute HF, and Ge slower than Si in H₂O₂.", "In our oxidations by peroxides, ωB97M-V is on average 14 kJ/mol (about 12% of the barrier) above CCSD(T) at 100 highest saddles whose O–O is over 1.7 Å, by up to 49, but on average level with it at 292 shorter ones. So a barrier with a long O–O is probably too high, and its choice between two mechanisms with unlike O–O lengths is unreliable.", "The products' complex is the lowest oxidised form that was found, which may lie further steps beyond the last saddle.", "The etchant's parts start together, and the cost of bringing them together from a dilute bath is left out."], "members": [{"member": "SiH₂(SiH₃)–H", "note": "Oxidation in one step. Its zero leaves out the coming together of Cl⁻, H₃O⁺ and H₂O₂ from a dilute bath, whose free energy is +42 kJ/mol by ωB97M-V at 1 mol/L, from three waters round each.", "ωB97M-V": 145.0, "PBE0-D3(BJ)": 121.4, "r²SCAN-D4": 88.5, "LC-ωPBE-D3(BJ)": 166.5, "CCSD(T)": 131.4, "ωB97M-V in C-PCM": 143.4}, {"member": "Si(SiH₃)F₂–H", "note": "Oxidation in several steps. Its zero leaves out the coming together of Cl⁻, H₃O⁺ and H₂O₂ from a dilute bath, whose free energy is +42 kJ/mol by ωB97M-V at 1 mol/L, from three waters round each.", "ωB97M-V": 102.5, "PBE0-D3(BJ)": 89.1, "r²SCAN-D4": 56.9, "LC-ωPBE-D3(BJ)": 120.1, "CCSD(T)": 100.8, "ωB97M-V in C-PCM": 109.7}], "agreement": {"margin": 4.0, "all methods": {"on_each_member's_sign": {"agree": 2, "disagree": 0}, "on_each_pair's_order": {"agree": 1, "disagree": 0}}, "PBE0-D3(BJ) against ωB97M-V": {"on_each_member's_sign": {"agree": 2, "disagree": 0}, "on_each_pair's_order": {"agree": 1, "disagree": 0}, "mean_difference": -18.5, "mean_absolute_difference_as_percent_of_the_mean_size": 14.9, "mean_absolute_difference_in_changes_between_members_as_percent_of_their_mean_size": 24.0}, "r²SCAN-D4 against ωB97M-V": {"on_each_member's_sign": {"agree": 2, "disagree": 0}, "on_each_pair's_order": {"agree": 1, "disagree": 0}, "mean_difference": -51.0, "mean_absolute_difference_as_percent_of_the_mean_size": 41.3, "mean_absolute_difference_in_changes_between_members_as_percent_of_their_mean_size": 25.6}, "LC-ωPBE-D3(BJ) against ωB97M-V": {"on_each_member's_sign": {"agree": 2, "disagree": 0}, "on_each_pair's_order": {"agree": 1, "disagree": 0}, "mean_difference": 19.5, "mean_absolute_difference_as_percent_of_the_mean_size": 15.8, "mean_absolute_difference_in_changes_between_members_as_percent_of_their_mean_size": 9.2}, "CCSD(T) against ωB97M-V": {"on_each_member's_sign": {"agree": 2, "disagree": 0}, "on_each_pair's_order": {"agree": 1, "disagree": 0}, "mean_difference": -7.65, "mean_absolute_difference_as_percent_of_the_mean_size": 6.2, "mean_absolute_difference_in_changes_between_members_as_percent_of_their_mean_size": 28.0}, "ωB97M-V in C-PCM against ωB97M-V": {"on_each_member's_sign": {"agree": 2, "disagree": 0}, "on_each_pair's_order": {"agree": 1, "disagree": 0}, "mean_difference": 2.8, "mean_absolute_difference_as_percent_of_the_mean_size": 3.6, "mean_absolute_difference_in_changes_between_members_as_percent_of_their_mean_size": 20.7}}}, {"quantity": "the path's highest free energy above the separate reactants at 25 °C, in kJ/mol", "methods_and_checks": ["Each cluster is a free molecule, whose name gives the bond that breaks after a dash, or as atoms 1 and 2 of its SMILES, and one step's rate isn't a film's etch rate. The functionals' values are def2-TZVPD single points by PySCF 2.15.1, in SMD water unless another continuum is named, on B3LYP-D4's structures, which a learned potential proposed, and with B3LYP-D4's vibrations. Any CCSD(T) is Psi4 1.11's DLPNO, with MP2's correction to the basis limit and ωB97M-V's solvation. The separate reactants are the cluster alone, and the etchant with its waters, each at 1 mol/L but for water, which is pure. Every method's barrier is along the path whose top is the lowest found by ωB97M-V, though it may start from a minimum beside that path, and every method's highest free energy is on that same path, which needn't be the lowest by the other methods. These calculations missed their check against measurements. ωB97M-V's barriers are 13 kJ/mol (17%) off on average for molecules in water, and order 49 of 53 clearly different pairs rightly, but its differences are about as far off as the measured ones are large. Against films' etch rates it's 27 kJ/mol (30%) off for Si, Ge and their compounds, and 44 (54%) too low for metals' oxides. It orders only 24 of 35 clear pairs of films rightly, and wrongly makes nitride faster than silica in dilute HF, and Ge slower than Si in H₂O₂.", "In our oxidations by peroxides, ωB97M-V is on average 14 kJ/mol (about 12% of the barrier) above CCSD(T) at 100 highest saddles whose O–O is over 1.7 Å, by up to 49, but on average level with it at 292 shorter ones. So a barrier with a long O–O is probably too high, and its choice between two mechanisms with unlike O–O lengths is unreliable.", "The products' complex is the lowest oxidised form that was found, which may lie further steps beyond the last saddle.", "The etchant's parts start together, and the cost of bringing them together from a dilute bath is left out."], "members": [{"member": "SiH₂(SiH₃)–H", "ωB97M-V": 145.0, "PBE0-D3(BJ)": 121.4, "r²SCAN-D4": 88.5, "LC-ωPBE-D3(BJ)": 166.5, "CCSD(T)": 131.4, "ωB97M-V in C-PCM": 143.4}, {"member": "Si(SiH₃)F₂–H", "ωB97M-V": 102.5, "PBE0-D3(BJ)": 89.1, "r²SCAN-D4": 56.9, "LC-ωPBE-D3(BJ)": 120.1, "CCSD(T)": 100.8, "ωB97M-V in C-PCM": 109.7}], "agreement": {"margin": 4.0, "all methods": {"on_each_member's_sign": {"agree": 2, "disagree": 0}, "on_each_pair's_order": {"agree": 1, "disagree": 0}}, "PBE0-D3(BJ) against ωB97M-V": {"on_each_member's_sign": {"agree": 2, "disagree": 0}, "on_each_pair's_order": {"agree": 1, "disagree": 0}, "mean_difference": -18.5, "mean_absolute_difference_as_percent_of_the_mean_size": 14.9, "mean_absolute_difference_in_changes_between_members_as_percent_of_their_mean_size": 24.0}, "r²SCAN-D4 against ωB97M-V": {"on_each_member's_sign": {"agree": 2, "disagree": 0}, "on_each_pair's_order": {"agree": 1, "disagree": 0}, "mean_difference": -51.0, "mean_absolute_difference_as_percent_of_the_mean_size": 41.3, "mean_absolute_difference_in_changes_between_members_as_percent_of_their_mean_size": 25.6}, "LC-ωPBE-D3(BJ) against ωB97M-V": {"on_each_member's_sign": {"agree": 2, "disagree": 0}, "on_each_pair's_order": {"agree": 1, "disagree": 0}, "mean_difference": 19.5, "mean_absolute_difference_as_percent_of_the_mean_size": 15.8, "mean_absolute_difference_in_changes_between_members_as_percent_of_their_mean_size": 9.2}, "CCSD(T) against ωB97M-V": {"on_each_member's_sign": {"agree": 2, "disagree": 0}, "on_each_pair's_order": {"agree": 1, "disagree": 0}, "mean_difference": -7.65, "mean_absolute_difference_as_percent_of_the_mean_size": 6.2, "mean_absolute_difference_in_changes_between_members_as_percent_of_their_mean_size": 28.0}, "ωB97M-V in C-PCM against ωB97M-V": {"on_each_member's_sign": {"agree": 2, "disagree": 0}, "on_each_pair's_order": {"agree": 1, "disagree": 0}, "mean_difference": 2.8, "mean_absolute_difference_as_percent_of_the_mean_size": 3.6, "mean_absolute_difference_in_changes_between_members_as_percent_of_their_mean_size": 20.7}}}]}